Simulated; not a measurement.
{"property": "local vibrational modes of a defect", "host": "silicon", "formula": "Si", "defect": "Au on a site of Si paired with N on a site of Si", "symbol": "Au_Si–N_Si", "charge": "+1", "space_group_of_the_host": "Fd-3m", "series": ["Local modes of N on a site of Si paired with another defect, in silicon", "Local modes of Au_Si–N_Si in silicon, by charge", "Local modes of Au_Si–N_Si(+1) across hosts"], "method": "Every value is calculated by DFT, and not measured, in the plane-wave PAW program VASP 6.6.1, and is in the meta-GGA r²SCAN unless it's under another method's name. The cell has 216 sites, on the lattice of r²SCAN in our DFT code, with one mean-value k-point, a cutoff of 500 eV and the PAW files Au_sv_GW, N_GW_new and Si. Its charge has a uniform background, and its forces no correction for that. Each run began with a rough one in PBEsol, from neutral atoms, whose mismatch in charge can set off a BRMIX warning there. The form and spin that it starts from were the lowest at this charge in HSE06, in a search of many sites, shapes and spins in our DFT code, on an earlier build, in which this charge is stable for some Fermi levels. That leaves out states whose carrier spreads into the host's bands. Such a search misses a lower form in about 4% of cases. r²SCAN relaxed that start, and moved the light atom (N#1) by ±0.02 Å along three axes. The other force constants began as the perfect supercell's in r²SCAN, with guessed springs for new bonds. Those that a local mode needs were then calculated, by further moves along it, until at least 95% of it lay along calculated moves. That analysis is by our own code. To compare methods, r²SCAN, the screened hybrid HSE06 and the GGAs PBEsol and RPBE were each set to relax the defect in a cell of 64 sites with one k-point, and to move it there along the highest of those modes, up to three (only the highest of a degenerate set), allowing for a small change in their shape. All keep that one lattice. Each method's own would change its values. There is no dispersion term, spin–orbit coupling, temperature or zero-point expansion of the lattice.", "lab_check": "For modes of heavier atoms, r²SCAN passed a check against 45 measured lines in semiconductors, with none in an oxide. It found no mode for one. Its harmonic values of the rest were 2.0% off on average and 9% at worst, and its changes between defects in one host were 8% off, with the right sign in 269 of the 270 that were over 3%. HSE06 was about 2% off, and PBEsol and RPBE 3 to 4% too low. Over both H and heavier atoms, 45 isotope shifts were 4.6% off. Most of the measured lines were read in abstracts, reviews and tables, and no mode in a gap of the host's bands was among them.", "known_error": "In four defects in silicon, a 2×2×2 k-mesh changed the local modes in this cell by at most 1.3%. But it changed the two of H beside Pt by 6% and 25%, and H beside Ag didn't converge on it, so a defect with a deep level and a soft bond can be much further off. Harder PAW files at 950 eV changed 115 defects' modes by 0.5% on average and 7% at most. Moving every atom changed three defects' by at most 0.2%. A mode near a band's edge can count as local in one cell and not in another, and one can be missed if it's weakly localised, above all in a gap, or if it lies mostly on a displaced neighbour. Under 1,000 cm⁻¹ HSE06's values, which come from its forces, are now and then rough. ", "definitions": "A local mode here lies outside the perfect crystal's phonon bands (over 1% above their top, or in a gap and 2.5% clear of them), and has at least 30% of its kinetic energy on the light atoms and their neighbours. The defect's other atoms may have modes of their own, which are given apart, and only where they were calculated and lie over 2% above the bands. The point group is that of the atoms within about 3 Å of the defect, to 0.05 Å. Modes that it makes degenerate are given as one, at their mean, since the cell's shape and its k-points can split them, and can lower the point group too. Wavenumbers are harmonic unless they're called anharmonic, and are for each element's commonest isotope. Whether a mode shows in infrared absorption or Raman scattering isn't calculated. A light atom's force constants and own wavenumbers are with every other atom held, along its three principal axes, and aren't lines of a spectrum. Its quartiles are those of the wavenumbers among which its kinetic energy along that axis is shared once all atoms move. Inside the host's bands these are rough, since they rest mostly on the perfect crystal's force constants, and are no sharp lines. A small v is a vacancy.", "structure_in_r²SCAN": {"shape": "One Au lies on a 4-fold site of Si, with 3 Si at 2.41 to 2.43 Å and 1 N at 2.93 Å. One N lies 0.51 Å from a 4-fold site of Si, with 3 Si at 1.86 Å. Those two atoms are 2.93 Å apart.", "point_group": "Cs", "atoms_Å": {"N#1": "0.000 0.000 0.000", "Si#2": "-0.924 1.318 0.925", "Si#3": "1.327 -0.917 0.920", "Si#4": "-0.922 -0.918 -1.325", "Au#5": "1.670 1.729 -1.676"}, "largest_force_left_eV/Å": 0.01}, "electrons_in_r²SCAN": {"net_spin_μB": 1, "moments_in_the_atoms'_spheres_μB": {"Au#5": 0.1}, "least_gap_within_one_spin_at_the_k_point_eV": 0.25, "energies_of_other_net_spins_above_it_unrelaxed_with_64_sites_and_one_k_point_eV": {"3 μB": 0.94}}, "top_of_the_host's_phonon_bands_in_r²SCAN": "519 cm⁻¹, from the force constants of a perfect cell of 216 sites.", "local_modes": [{"r²SCAN_wavenumber_cm⁻¹": 639, "degeneracy": 1, "lies": "23% above the host's phonon bands", "shares_of_its_kinetic_energy": {"N#1": 0.78, "Si#2": 0.09, "Si#3": 0.09}, "moves_for_a_longest_of_1": {"N#1": "-0.71 0.70 0.00", "Si#2": "0.16 -0.17 -0.08", "Si#3": "0.17 -0.16 0.08", "Si#4": "0.08 -0.08 0.00"}, "changes_of_bonds_with_those_moves": {"N#1–Si#2": -1.09, "N#1–Si#3": 1.09}, "direction_of_N#1's_move": "0° from a ⟨110⟩ direction", "isotopes_in_r²SCAN": [{"change": "¹⁵N in place of ¹⁴N at N#1", "wavenumber_cm⁻¹": 623, "shift_cm⁻¹": -16.8}], "by_method_with_64_sites_and_one_k_point_cm⁻¹": {"r²SCAN": 634, "HSE06": 656, "PBEsol": 627, "RPBE": 623}, "methods'_range_as_%_of_their_mean": 5.2}, {"r²SCAN_wavenumber_cm⁻¹": 638, "degeneracy": 1, "lies": "23% above the host's phonon bands", "shares_of_its_kinetic_energy": {"N#1": 0.78, "Si#4": 0.11, "Si#2": 0.04, "Si#3": 0.04}, "moves_for_a_longest_of_1": {"N#1": "0.40 0.41 0.82", "Si#2": "0.00 -0.10 -0.13", "Si#3": "-0.10 0.00 -0.14", "Si#4": "-0.13 -0.14 -0.19"}, "changes_of_bonds_with_those_moves": {"N#1–Si#2": -0.64, "N#1–Si#3": -0.63, "N#1–Si#4": 1.26}, "direction_of_N#1's_move": "20° from a ⟨111⟩ direction", "isotopes_in_r²SCAN": [{"change": "¹⁵N in place of ¹⁴N at N#1", "wavenumber_cm⁻¹": 622, "shift_cm⁻¹": -16.8}, {"change": "³⁰Si in place of ²⁸Si at Si#4", "wavenumber_cm⁻¹": 636, "shift_cm⁻¹": -2.3}], "by_method_with_64_sites_and_one_k_point_cm⁻¹": {"r²SCAN": 640, "HSE06": 653, "PBEsol": 628, "RPBE": 622}, "methods'_range_as_%_of_their_mean": 4.8}], "light_atoms_in_r²SCAN": [{"atom": "N#1", "neighbours_Å": {"Si#2": 1.856, "Si#3": 1.857, "Si#4": 1.857}, "principal_axes": [{"axis": "0.72 -0.70 0.01", "force_constant_eV/Å²": 17.3, "own_wavenumber_cm⁻¹": 580, "quartiles_cm⁻¹": [640, 640, 640]}, {"axis": "0.39 0.42 0.82", "force_constant_eV/Å²": 17.3, "own_wavenumber_cm⁻¹": 579, "quartiles_cm⁻¹": [640, 640, 640]}, {"axis": "0.58 0.58 -0.57", "force_constant_eV/Å²": 5.51, "own_wavenumber_cm⁻¹": 327, "quartiles_cm⁻¹": [270, 320, 370]}]}], "bonds_by_method_with_64_sites_and_one_k_point_Å": {"mean from N#1 to Si#2, Si#3 and Si#4": {"r²SCAN": 1.859, "HSE06": 1.856, "PBEsol": 1.865, "RPBE": 1.871}}, "host_crystal": {"primitive_cell_Å": ["0.0000 2.7221 -2.7221", "-2.7221 -2.7221 0.0000", "0.0000 2.7221 2.7221"], "supercell_matrices": {"216 sites": [[-3, -6, -3], [-3, 0, 3], [-3, 0, -3]], "64 sites": [[-2, -4, -2], [-2, 0, 2], [-2, 0, -2]]}}, "run_times": ["r²SCAN relaxation, force constants and local modes, in VASP, in the main cell (216 atoms): 9,175 s on 32 vCPUs (AMD EPYC).", "r²SCAN relaxation and displacements, in VASP, in the small cell (64 atoms): 719 s on 16 vCPUs (AMD EPYC).", "HSE06 relaxation and displacements, in VASP, in the small cell (64 atoms): 1,202 s on 32 vCPUs (AMD EPYC).", "PBEsol relaxation and displacements, in VASP, in the small cell (64 atoms): 383 s on 16 vCPUs (AMD EPYC).", "RPBE relaxation and displacements, in VASP, in the small cell (64 atoms): 411 s on 16 vCPUs (AMD EPYC).", "r²SCAN single point at another spin, in VASP, in the small cell (64 atoms): 106 s on 16 vCPUs (AMD EPYC)."]}